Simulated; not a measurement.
{"material": "amorphous Si₆₁Al₃₁Sc₈ oxide", "family": "silicate, aluminate and oxynitride glasses", "design": {"Al": 31, "Mg": 0, "Sr": 0, "La": 0, "Y": 0, "Sc": 8, "Ta": 0, "Ti": 0, "nitrogen": 0}, "nominal_atomic_percent": {"Si": 21.75, "Al": 11.05, "Sc": 2.85, "O": 64.35}, "method": "One small cell of this glass, which a learned potential quenched from the melt. r²SCAN in the DFT code relaxed the atoms without spin, in a cell whose volume the potential had set, and HSE06 was run on the result. A gap lies between a cell's highest filled and lowest empty levels at Γ, so tail and defect states count. The formation energy is from the elements' crystals and O₂ and N₂ molecules, with no correction. The quench is many orders of magnitude faster than any real melt's, and the glass has no hydrogen or pores, so a deposited film may be denser or lighter. This composition may crystallise or unmix when it is really melted.", "check_against_measurements": "None of these values has been checked against measurements.", "atoms_in_the_cell": {"Al": 9, "O": 52, "Sc": 3, "Si": 17}, "shows_crystalline_order": false, "formation_energy_ev_per_atom": -3.017, "r2scan_gap_ev": 3.836, "hse06_gap_ev": 5.297, "relaxation": {"converged": true, "steps": 11, "energy_change_ev": -0.12, "largest_force_left_ev_per_angstrom": 0.046}, "structure_from_the_learned_potential": {"cubic_cell_side_angstrom": 10.406, "positions_angstrom": {"Al": [[4.97, 6.085, 3.77], [9.417, 3.238, 6.354], [6.063, 4.824, 9.971], [6.819, 7.342, 7.202], [6.369, 8.201, 4.238], [1.357, 8.621, 6.616], [0.234, 5.846, 4.838], [5.83, 3.484, 2.777], [8.744, 5.778, 0.31]], "O": [[2.156, 7.828, 9.977], [1.704, 5.606, 0.848], [1.263, 5.692, 3.495], [4.301, 1.379, 0.35], [2.482, 1.832, 5.03], [0.317, 8.609, 8.008], [4.031, 9.196, 0.944], [3.415, 2.976, 8.789], [2.956, 4.855, 6.881], [2.27, 0.93, 2.679], [9.023, 6.25, 1.924], [5.601, 4.458, 4.357], [2.997, 8.537, 7.096], [8.822, 9.352, 9.718], [1.281, 5.648, 8.601], [6.515, 5.892, 6.359], [6.659, 9.586, 3.25], [5.516, 4.041, 1.091], [10.26, 1.957, 5.554], [0.312, 4.598, 6.208], [6.351, 10.121, 10.219], [9.354, 3.045, 8.079], [3.986, 2.916, 2.821], [1.149, 6.828, 6.102], [2.045, 7.881, 2.153], [7.063, 8.687, 5.899], [3.967, 10.073, 8.957], [3.736, 5.81, 2.572], [4.811, 7.561, 4.608], [7.185, 6.095, 10.14], [1.516, 10.119, 0.595], [6.967, 0.845, 5.221], [4.593, 5.122, 9.07], [6.741, 6.646, 3.323], [1.055, 9.925, 5.515], [7.788, 3.625, 5.814], [5.222, 3.648, 6.819], [6.866, 3.517, 9.094], [1.591, 1.2, 7.431], [4.649, 0.74, 3.934], [5.099, 10.227, 6.703], [8.978, 5.93, 4.484], [6.728, 1.866, 2.751], [9.002, 3.949, 0.175], [5.483, 8.05, 8.065], [10.136, 1.453, 1.917], [7.485, 0.223, 7.817], [8.249, 1.539, 10.068], [7.669, 4.185, 2.767], [10.024, 6.939, 9.96], [1.774, 2.266, 0.421], [8.36, 7.396, 7.953]], "Sc": [[8.538, 2.528, 1.744], [3.664, 3.241, 0.627], [2.464, 1.251, 9.092]], "Si": [[3.336, 1.651, 3.665], [8.368, 3.058, 9.302], [2.203, 6.243, 2.338], [8.127, 5.739, 3.14], [7.719, 0.088, 9.434], [4.769, 10.301, 10.404], [9.452, 8.139, 8.816], [4.083, 4.153, 7.87], [1.258, 6.498, 9.955], [6.378, 4.367, 5.906], [1.233, 1.126, 1.472], [6.25, 0.639, 3.749], [6.691, 10.238, 6.444], [1.205, 1.111, 5.844], [2.458, 8.783, 0.872], [1.484, 5.46, 7.026], [4.357, 9.096, 7.638]]}}, "structure_relaxed_by_dft": {"cubic_cell_side_angstrom": 10.406, "positions_angstrom": {"Al": [[4.976, 6.098, 3.767], [9.429, 3.212, 6.363], [6.089, 4.824, 9.986], [6.81, 7.353, 7.193], [6.35, 8.2, 4.235], [1.369, 8.636, 6.601], [0.235, 5.861, 4.857], [5.82, 3.47, 2.787], [8.727, 5.8, 0.341]], "O": [[2.148, 7.869, 9.997], [1.655, 5.67, 0.875], [1.281, 5.727, 3.523], [4.361, 1.366, 0.375], [2.494, 1.834, 5.036], [0.31, 8.627, 7.989], [4.033, 9.206, 0.972], [3.429, 2.837, 8.714], [2.956, 4.833, 6.917], [2.256, 0.956, 2.686], [9.081, 6.243, 1.947], [5.614, 4.467, 4.357], [2.994, 8.527, 7.113], [8.825, 9.379, 9.683], [1.292, 5.674, 8.624], [6.491, 5.883, 6.391], [6.654, 9.578, 3.237], [5.56, 3.996, 1.091], [10.269, 1.954, 5.526], [0.321, 4.604, 6.224], [6.354, 10.096, 10.213], [9.397, 3.004, 8.09], [4.003, 2.91, 2.816], [1.168, 6.831, 6.112], [2.05, 7.92, 2.175], [7.036, 8.692, 5.891], [3.951, 10.058, 8.975], [3.741, 5.84, 2.556], [4.798, 7.564, 4.606], [7.16, 6.12, 10.214], [1.531, 10.162, 0.589], [6.934, 0.852, 5.221], [4.53, 4.954, 9.173], [6.763, 6.648, 3.322], [1.067, 9.913, 5.466], [7.793, 3.614, 5.839], [5.229, 3.628, 6.824], [6.908, 3.602, 9.018], [1.544, 1.127, 7.413], [4.634, 0.709, 3.923], [5.066, 10.219, 6.705], [8.98, 5.938, 4.508], [6.726, 1.859, 2.762], [8.97, 3.949, 0.186], [5.48, 8.04, 8.076], [10.149, 1.515, 1.886], [7.461, 0.222, 7.804], [8.207, 1.558, 10.044], [7.697, 4.189, 2.766], [9.997, 6.957, 9.95], [1.813, 2.292, 0.402], [8.36, 7.392, 7.937]], "Sc": [[8.525, 2.533, 1.744], [3.749, 3.213, 0.519], [2.414, 1.192, 9.056]], "Si": [[3.343, 1.656, 3.664], [8.375, 3.076, 9.284], [2.204, 6.283, 2.355], [8.149, 5.746, 3.141], [7.7, 0.096, 9.415], [4.771, 10.283, 0.0], [9.441, 8.156, 8.789], [4.072, 4.072, 7.87], [1.239, 6.543, 9.972], [6.378, 4.365, 5.917], [1.259, 1.178, 1.456], [6.238, 0.626, 3.743], [6.655, 10.238, 6.437], [1.207, 1.092, 5.81], [2.453, 8.817, 0.894], [1.489, 5.467, 7.042], [4.352, 9.088, 7.647]]}}, "run_times": ["a learned potential's quench at 7 K/ps in LAMMPS, 4 melts to a run, 4 runs (401 atoms): 3,998 to 4,111 s each on 4 vCPUs (AMD EPYC).", "a learned potential's quench of 6 small cells in LAMMPS (81 atoms): 232 s on 4 vCPUs (AMD EPYC).", "r²SCAN relaxation, 6 runs (79 to 84 atoms): 29 to 94 s each on 16 vCPUs (AMD EPYC, Intel Xeon).", "r²SCAN single point, 6 runs (79 to 84 atoms): 7 to 27 s each on 16 vCPUs (AMD EPYC, Intel Xeon).", "HSE06 single point, 6 runs (79 to 84 atoms): 23 to 114 s each on 16 vCPUs (AMD EPYC, Intel Xeon)."]}